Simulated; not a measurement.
{"reaction": "RhCp(CO)2 + CH3CH2OH → Rh(CH3CH2O)(CO)2 + CpH", "what": "Protolysis in the gas: the CH3CH2O of CH3CH2OH takes the place of Cp on Rh, and that leaves with its H.", "abbreviations": {"CpH": "cyclopentadiene, C5H6", "Cp": "cyclopentadienyl, C5H5"}, "about": "One reaction of two uncharged molecules in the gas. The first is a precursor for atomic layer or chemical vapour deposition, a fragment of one or the product of its earlier exchanges, and the other a co-reactant, etchant, by-product or radical that it may meet. Such reactions run where doses overlap, and are only analogues of those on a surface. The reaction was listed by rule, so the same pair may react faster in another way, and its molecules may never have been made. Each is taken as a monomer, though some, such as BH3 and many of Al's, dimerise. Formulas show which atoms are joined, and no multiple bonds.", "method": {"program": "PySCF 2.15.1, in Gaussian basis sets with density fitting. Elements beyond Kr have scalar-relativistic core potentials, and lighter ones no relativity.", "search": "The learned potential OrbMol-v2 searched each molecule's shapes, conformers and spins. It sought the path from random guesses with the bonds half made, and by drawing the free molecules together, and followed each saddle down on both sides. Isomers of one complex are taken to interconvert freely.", "structures": "The lowest few forms of each molecule and the lowest path's saddles were relaxed in ωB97X-D3(BJ), in def2-TZVP with def2-SVP on C and H. So were that path's intermediates, and the reactants' complex and the deepest one where the potential binds them by over 34 kJ/mol, in one whole spin. That functional also gave the harmonic vibrations (by finite differences), the dipoles, the Mayer bond orders and the Hirshfeld charges, whose free atoms are spherical, spin-restricted Hartree–Fock ones.", "energies": "Single points on those structures in def2-TZVPD, with no counterpoise correction. ωB97M-V is the main method, and each molecule has the spin that is lowest in it. Open shells are unrestricted, and so is a singlet saddle, pair's complex or molecule with a partly filled d shell, where ωB97X-D3(BJ) finds that lower. Those states were tested for stability only in that functional, from which the others start. The d⁰ molecules of Cr, Ru and Os were tested too, unless a doubt says otherwise, but are taken as open shells only where all four functionals prefer that by 8 kJ/mol or more, since exact exchange favours it. Other singlet molecules are restricted and untested. r²SCAN has no exact exchange, and usually puts barriers too low. Spin–orbit coupling is left out, but for the levels of free O, OH and halogen atoms, which are from separate first-order PBE0 runs in our DFT code.", "CCSD(T)": "On restricted Hartree–Fock orbitals with a frozen core, in def2-TZVPP, plus MP2's change on going to def2-QZVPP. It isn't extrapolated to a complete basis. Transition metals' outer s and p shells, and the d shells of Ga to Br and In to I, are correlated in these valence bases with no counterpoise correction, which overbinds their saddles and complexes (by up to 26 kJ/mol, or 39%, in a few tests in MP2).", "thermal_terms": "Ideal gases at 1 bar, of rigid rotors with unscaled harmonic vibrations, each in one conformer. The entropy of modes under about 100 cm⁻¹ is damped by Grimme's formula. All the methods share these terms.", "rates": "Transition-state theory from the free reactants over each saddle, with Eckart's tunnelling. That is in series with their meeting, as hard spheres 5 Å across, and with the products' parting, by detailed balance with such a meeting (or for a single product, with its falling apart at kT/h). They're forward rates, in the limit of high pressure, with any complex in a steady state. An error of 10 kJ/mol changes one eightfold at 300 °C. The shared entropies' error can be tenfold too, and isn't in the spread."}, "known_errors": ["Against measurements on small molecules, ωB97M-V missed three of our five marks. Its reaction enthalpies are off by 7 kJ/mol on average (8%) in 27 cases with no transition metal, which passed, and by 20 (24%) in 14 with one, which missed. Its 16 rates of abstraction are off threefold on average, which passed. Its 12 other rates are off twentyfold, and their changes between like cases by 106%, which missed. The worst are its only two of transition metals: Ti(NMe2)4 with NH3 is ten million times too slow, for no known reason, and Fe(CO)4 with H2, which changes spin, 20,000 times too fast. Its 20 activation energies are off by 7 kJ/mol (42%), which missed. In that order CCSD(T), which lacks that Ti case, is off by 6%, 16%, elevenfold, eightfold and 21%. Four more cases have no calculated rate. Nearly all the rates are of silanes and germanes, and none is of Mo, W, Ru, Rh or Ir, nor of an exchange between centres, a silylation, an addition to an oxo or a transfer of O.", "In 47 random cases with a rate, most of them small, a separate search from other random starts gave one over ten times higher in 1 (2%), by 300,000 times, and over ten times lower in 2.", "DFT refines only the potential's lowest saddle for a stage, unless that fails. "], "molecules": {"RhCp(CO)2": {"spin": "singlet", "reacting_bonds": ["Rh–C 2.23 Å, order 0.39; summed over that group's 5 donor atoms, 1.68"], "charges_e": ["Rh +0.21"], "dipole_D": 2.34, "symmetry_number": 1}, "CH3CH2OH": {"spin": "singlet", "reacting_bonds": ["H–O 0.96 Å, order 0.98"], "dipole_D": 1.66, "symmetry_number": 1}, "Rh(CH3CH2O)(CO)2": {"spin": "singlet", "reacting_bonds": ["Rh–O 1.98 Å, order 0.58"], "charges_e": ["Rh +0.21"], "dipole_D": 2.23, "symmetry_number": 1}, "CpH": {"spin": "singlet", "reacting_bonds": ["H–C 1.11 Å, order 0.92"], "dipole_D": 0.49, "symmetry_number": 2}}, "reaction_enthalpy_at_298_K_kJ_mol": {"ωB97M-V": 149.9, "PW6B95-D3(BJ)": 151.6, "PBE0-D3(BJ)": 149.1, "r²SCAN-D4": 138.4, "CCSD(T)": 156.5, "range": "18.1 kJ/mol, 12% of their mean size", "signs": "agree"}, "of_which_zero_point_kJ_mol": -7.5, "reaction_entropy_at_298_K_J_mol_K": 1.1, "ωB97M-V_reaction_free_energy_at_1_bar_kJ_mol": {"100 °C": 149.5, "200 °C": 149.5, "300 °C": 149.5, "400 °C": 149.6}, "paths": [{"whole_spin": "singlet", "tries": 264, "path": "The lowest found. A lower one may exist.", "stages": [{"saddle_between": "the reactants' complex and the products' complex, by descents on the potential, whose saddle is like this one", "imaginary_mode_cm-1": "729i", "enthalpy_over_the_free_reactants_at_298_K_kJ_mol": {"ωB97M-V": 103.2, "PW6B95-D3(BJ)": 108.3, "PBE0-D3(BJ)": 92.5, "r²SCAN-D4": 74.4, "range": "33.9 kJ/mol, 36% of their mean size", "signs": "agree"}, "of_which_zero_point_kJ_mol": -8.4, "entropy_at_298_K_J_mol_K": -176.7, "parting": ["Rh–C 2.38 Å, order 0.30; summed over that group's 5 donor atoms, 0.62", "H–O 1.40 Å, order 0.24"], "forming": ["Rh–O 2.03 Å, order 0.47", "H–C 1.25 Å, order 0.63"], "charge_on_the_first_reactants_atoms_e": 0.13, "structure_Å": "Rh 0.00 0.00 0.00; C 2.24 -0.76 -0.22; H 2.80 0.13 0.07; C 2.26 -1.34 -1.56; H 2.58 -0.82 -2.46; C 1.81 -2.63 -1.48; H 1.69 -3.32 -2.32; C 1.37 -2.90 -0.11; H 1.39 -3.90 0.34; C 1.76 -1.73 0.67; H 1.73 -1.65 1.75; C 0.84 1.59 0.47; O 1.35 2.57 0.75; C -1.67 0.84 -0.05; O -2.69 1.33 -0.07; C -2.37 -3.23 -1.67; H -3.12 -3.23 -0.86; H -1.70 -4.08 -1.51; H -2.90 -3.37 -2.63; C -1.59 -1.92 -1.67; H -2.28 -1.07 -1.86; H -0.85 -1.92 -2.50; O -0.93 -1.75 -0.43; H 0.17 -2.60 -0.26"}], "lowest_complexes_found": [{"what": "the products' complex", "enthalpy_over_the_free_reactants_at_298_K_kJ_mol": {"ωB97M-V": 73.8, "PW6B95-D3(BJ)": 80.6, "PBE0-D3(BJ)": 75.3, "r²SCAN-D4": 56.1, "range": "24.5 kJ/mol, 34% of their mean size", "signs": "agree"}, "entropy_at_298_K_J_mol_K": -170.4, "parting": ["Rh–C 2.33 Å, order 0.34; summed over that group's 5 donor atoms, 0.71", "H–O 4.63 Å, order 0.00"], "forming": ["Rh–O 1.96 Å, order 0.60", "H–C 1.10 Å, order 0.92"], "charge_on_the_first_reactants_atoms_e": 0.27}]}], "rates": {"°C": [100, 200, 300, 400], "log10_rate_constant_cm3_per_molecule_and_s": {"ωB97M-V": [-30.6, -27.1, -25.0, -23.5], "PW6B95-D3(BJ)": [-31.1, -27.6, -25.5, -23.9], "PBE0-D3(BJ)": [-30.3, -26.2, -24.1, -22.7], "r²SCAN-D4": [-28.8, -24.7, -22.5, -21.3], "range": [2.3, 2.9, 3.0, 2.6]}, "ωB97M-V_log10_chance_per_collision": [-21.2, -17.7, -15.7, -14.2], "ωB97M-V_limited_at_300_°C_by": "a saddle", "ωB97M-V_tunnelling_factor_at_the_highest_saddle": [1.0, 1.0, 1.0, 1.0]}, "run_times": ["search over shapes, conformers and spins, with the learned potential OrbMol-v2, 4 runs (9 to 15 atoms): 20 to 73 s each on 4 vCPUs (AMD EPYC, Intel Xeon).", "ωB97X-D3(BJ) relaxations and vibrations, and single points in four functionals, in PySCF, 2 runs (13 to 15 atoms): 984 to 1,182 s each on 8 vCPUs (AMD EPYC).", "ωB97X-D3(BJ) relaxations and vibrations, and single points in four functionals, in PySCF, 2 runs (9 to 11 atoms): 112 to 154 s each on 4 vCPUs (AMD EPYC, Intel Xeon).", "search for a reaction's path, with the learned potential OrbMol-v2, 3 runs (24 atoms): 579 to 1,339 s each on 16 vCPUs (AMD EPYC, Intel Xeon).", "ωB97X-D3(BJ) saddle search and vibrations, and single points in four functionals, in PySCF (24 atoms): 4,058 s on 16 vCPUs (AMD EPYC).", "ωB97X-D3(BJ) relaxation of a complex, its vibrations, and single points in four functionals, in PySCF (24 atoms): 4,385 s on 16 vCPUs (AMD EPYC).", "CCSD(T) in a triple-zeta basis, and MP2 in that and a quadruple-zeta one, in PySCF (15 atoms): 4,717 s on 32 vCPUs (Intel Xeon).", "CCSD(T) in a triple-zeta basis, and MP2 in that and a quadruple-zeta one, in PySCF (9 atoms): 73 s on 4 vCPUs (Intel Xeon).", "CCSD(T) in a triple-zeta basis, and MP2 in that and a quadruple-zeta one, in PySCF (13 atoms): 2,525 s on 16 vCPUs (AMD EPYC).", "CCSD(T) in a triple-zeta basis, and MP2 in that and a quadruple-zeta one, in PySCF (11 atoms): 295 s on 8 vCPUs (AMD EPYC)."]}